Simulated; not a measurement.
{"property": "segregation of a dopant, solute or vacancy to a planar fault", "host": "C", "host_structure": "diamond-cubic", "fault": "coherent twin boundary on (1 1 1)", "guest": "B on a site of C, neutral, with its carrier, as in a heavily doped crystal", "series": ["Guests on sites of C at the coherent twin boundary on (1 1 1) in diamond-cubic C"], "definition": "A segregation energy is that of the cell with the guest at a site, less that with it at the reference, 9.0 Å from the fault's middle. A negative one means that the fault binds the guest. The record is for this charge alone, which needn't be the stable one. The dopant's carrier stays in the cell, at 4.1×10²⁰ per cm³, so a shallow one stands for a heavily doped crystal, and not for a lone neutral dopant.", "method": "r²SCAN, with plane waves and PAW, in a fixed periodic cell of 432 sites, in which the faults lie 19 Å apart and the guest 8.7 Å from its images. The learned potential PET-MAD, which knows no charge, relaxed 24 starts, with the guest or its neighbours pushed off each site. r²SCAN relaxed every atom, from each ideal site, shaken and without symmetry. The plane waves faded out smoothly about a cutoff of 390 eV, with Gaussian smearing of 0.05 eV, and energies are taken to zero width. It was relaxed on 4×4×1 k-points, and its energy is on 8×8×1. The DFT code's search for lower electronic states ran on each final structure, and included magnetic ones. HSE06 and PBEsol repeated the main sites as single points on r²SCAN's structures, at 390 and 390 eV. The structures were scaled by 0.998 for PBEsol, which brings the pure host to that functional's own volume. HSE06 took the coarser mesh, and its energies add r²SCAN's change from that to the finer one. There is no spin–orbit coupling, and no vibration or temperature. Neighbours are listed out to 1.88 Å, or to 1.22 times the nearest one's distance if that is more.", "known_errors": "No segregation energy has been checked against a measurement. Wider or longer cells moved ten guests' energies by 0.003 eV (3%) on average, and at most by 0.019. A search with about three times the starts, and harder shakes, changed one of 32 cases drawn at random by over 0.01 eV: an interstitial H, by 0.08. None of those guests had a lone pair.", "segregation_energy_on_the_site_nearest_the_fault's_middle_eV": {"r2SCAN": -0.111, "HSE06": -0.123, "PBEsol": -0.11}, "agreement": "The methods agree on the sign. They span 0.013, or 11% of their mean size.", "sites": [{"height_ang": -0.78, "segregation_energy_eV": {"r2SCAN": -0.111, "HSE06": -0.123, "PBEsol": -0.11}, "r2SCAN": {"without_the_guest": {"stacking": "hexagonal", "neighbours_ang": "3 C at 1.543, 1 C at 1.565", "bader_charge_e": -0.01}, "neighbours_ang": "4 C at 1.588", "move_off_the_site_ang": 0.01, "bader_charge_e": 1.98, "segregation_on_the_coarser_mesh_eV": -0.096}}, {"height_ang": -1.3, "segregation_energy_eV": {"r2SCAN": -0.068, "HSE06": -0.078, "PBEsol": -0.063}, "r2SCAN": {"without_the_guest": {"stacking": "cubic", "neighbours_ang": "4 C at 1.542", "bader_charge_e": 0.01}, "neighbours_ang": "1 C at 1.570, 3 C at 1.589", "move_off_the_site_ang": 0.01, "bader_charge_e": 1.99, "segregation_on_the_coarser_mesh_eV": -0.054}}, {"height_ang": -2.84, "segregation_energy_eV": {"r2SCAN": -0.013}, "r2SCAN": {"without_the_guest": {"stacking": "cubic", "neighbours_ang": "4 C at 1.541", "bader_charge_e": 0.0}, "neighbours_ang": "1 C at 1.570, 3 C at 1.584", "move_off_the_site_ang": 0.0, "bader_charge_e": 1.99, "segregation_on_the_coarser_mesh_eV": -0.003}}, {"height_ang": -3.35, "segregation_energy_eV": {"r2SCAN": -0.014}, "r2SCAN": {"without_the_guest": {"stacking": "cubic", "neighbours_ang": "4 C at 1.542", "bader_charge_e": 0.0}, "neighbours_ang": "1 C at 1.574, 3 C at 1.584", "move_off_the_site_ang": 0.01, "bader_charge_e": 1.99, "segregation_on_the_coarser_mesh_eV": -0.005}}, {"height_ang": -7.46, "segregation_energy_eV": {"r2SCAN": -0.001}, "r2SCAN": {"without_the_guest": {"stacking": "cubic", "neighbours_ang": "4 C at 1.541", "bader_charge_e": 0.0}, "neighbours_ang": "1 C at 1.576, 3 C at 1.583", "move_off_the_site_ang": 0.0, "bader_charge_e": 1.99, "segregation_on_the_coarser_mesh_eV": 0.0}}, {"height_ang": -9.01, "role": "the reference", "stands_at_eV": 0.0, "r2SCAN": {"without_the_guest": {"stacking": "cubic", "neighbours_ang": "4 C at 1.541", "bader_charge_e": 0.0}, "neighbours_ang": "1 C at 1.576, 3 C at 1.583", "move_off_the_site_ang": 0.0, "bader_charge_e": 1.99}}], "relaxation_volume_at_the_reference_from_the_cell's_pressure_r2SCAN_ang3": 1.8, "clean_fault_r2SCAN": {"energy_mJ_per_m2": 122, "expansion_along_the_normal_ang": 0.028, "volume_for_each_site_ang3": 5.65}, "perfect_crystal_r2SCAN": {"space_group": "Fd-3m (227)", "unstrained_cell_to_which_the_indices_refer": {"a_ang": 3.56, "b_ang": 3.56, "c_ang": 3.56, "alpha": 90.0, "beta": 90.0, "gamma": 90.0}, "bulk_modulus_at_fixed_shape_and_sites_GPa": 452, "unstrained_gap_eV": 4.36}, "structures_r2SCAN": {"about": "The atoms are those nearest the guest, in Å from it, with z along the fault's normal.", "cell_ang": [[7.551, -4.36, 0.0], [0.0, 8.72, 0.0], [0.0, 0.0, 37.051]], "at_a_height_of_-0.78_ang": ["B 0.000 0.000 0.000", "C -1.290 0.745 -0.545", "C 0.000 -1.490 -0.545", "C 1.290 0.745 -0.545", "C 0.000 0.000 1.591", "C 1.268 2.181 -0.012", "C 2.522 0.008 -0.012", "C -1.255 -2.188 -0.012", "C 1.255 -2.188 -0.012", "C -2.523 0.008 -0.012", "C -1.268 2.181 -0.012", "C -1.268 0.732 -2.068", "C 0.000 -1.464 -2.068", "C 1.268 0.732 -2.068", "C -1.256 0.725 2.088", "C 0.000 -1.451 2.088", "C 1.256 0.725 2.088"], "at_the_reference": ["B 0.000 0.000 0.000", "C 0.000 0.000 1.576", "C 1.291 0.745 -0.534", "C 0.000 -1.490 -0.534", "C -1.291 0.745 -0.534", "C 1.267 2.181 -0.008", "C 2.523 0.007 -0.008", "C -1.256 -0.725 2.064", "C -1.256 -2.188 -0.008", "C 1.256 -0.725 2.064", "C 1.256 -2.188 -0.008", "C -2.523 0.007 -0.008", "C 0.000 1.451 2.064", "C -1.267 2.181 -0.008", "C 1.268 0.732 -2.061", "C 0.000 -1.464 -2.061", "C -1.268 0.732 -2.061"]}, "run_times": ["r²SCAN relaxation of the perfect crystal, in the DFT code (2 atoms): 6 s on 8 vCPUs (AMD EPYC).", "r²SCAN relaxation of a fault, with single points of it and of the perfect crystal, in the DFT code (36 atoms): 49 s on 16 vCPUs (AMD EPYC).", "a search of a guest's sites and forms on the learned potential PET-MAD (432 atoms): 503 s on 16 vCPUs (AMD EPYC).", "r²SCAN runs of the wide cell without a guest, in the DFT code, 2 runs (432 atoms): 101 to 683 s each on 16 vCPUs (AMD EPYC 9755, Intel Xeon).", "r²SCAN relaxation and single point of a guest at one site, in the DFT code, in which at least one calculation stopped for want of memory, 3 runs (432 atoms): 1,406 to 3,743 s each on 16 vCPUs (AMD EPYC, Intel Xeon).", "r²SCAN relaxation and single point of a guest at one site, in the DFT code, 3 runs (432 atoms): 831 to 1,184 s each on 16 vCPUs (AMD EPYC, Intel Xeon).", "HSE06 single points on r²SCAN's structures, in the DFT code (432 atoms): 6,001 s on 60 vCPUs (Intel Xeon).", "PBEsol search for the perfect crystal's volume, in the DFT code (2 atoms): 3 s on 8 vCPUs (AMD EPYC).", "PBEsol single points on r²SCAN's structures, in the DFT code, in which at least one calculation stopped for want of memory, 3 runs (432 atoms): 1,043 to 1,587 s each on 16 vCPUs (Intel Xeon, Intel Xeon 6975P-C)."]}